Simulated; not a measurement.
{"material": "Pm-3m PdCu₃(110) on F-43m CdS(110)", "family": "metals on semiconductors and insulators", "design": {"substrate": "CdS F-43m", "film": "PdCu3", "fit": 1}, "method": "One abrupt interface between two stoichiometric slabs in vacuum, at 0 K, with the film strained to the substrate. Indices are on the axes of each space group's standard setting. Each crystal was relaxed beforehand in r²SCAN+rVV10 in VASP. The learned potential PET-MAD ranked its faces and endings, and with D3 chose the arrangement, and but for magnetic metals and some other magnets set the film's thinning and inner displacements and each slab's far face, which DFT holds as they are. r²SCAN+rVV10 in our DFT code (PAW, 480 eV, dipole correction) relaxed up to 6 Å on each side of the interface, and the same atoms of each slab alone, for up to three pairs of endings. The values are those of the pair with the highest work of separation less the cost of its two cuts, which is the potential's less what the bare slabs gain in DFT. Band edges are those of the unstrained bulk crystals in HSE06, plus any spin–orbit shift from r²SCAN in VASP, lined up by the atoms' potentials in each slab's middle, and followed to the interface along any field there.", "check_against_measurements": {"summary": "The barriers were compared with published measurements on 249 pairs, whatever face was measured and with a pair's two barriers related by its measured gap, and were 0.45 eV off for electrons and 0.53 for holes (root mean square), with the largest misses on wide gaps. Their differences between two substrates under one metal beat predicting none, though for electrons only narrowly without the gaps of over 5 eV, but those between two metals on one substrate didn't: they were 0.44 eV off against 0.38, though 70% of those measured at 0.2 eV or more had the right sign. The works were compared with those of 62 pairs, mostly from liquid drops on ceramics or glass and then raised by 28% (the median by which the solid metals' calculated surface energies exceed their liquids' measured surface tensions), and were 0.76 J/m² too high on average, most of all on nitrides, SiC and diamond, and their differences were worse than predicting none (1.04 against 0.54 J/m²). The dipole is unchecked. Where two metals' barriers were calculated to differ by 0.65 eV or more, the measured difference was typically a third of that, so a ranking of metals is the calculation's, and may not hold in real contacts. The 25 electron barriers that were calculated at 0.6 eV or less, with 1.5 eV or more for holes, were 0.5 eV too low on average. About a fifth of the library was added after this comparison: most of its magnets, ordered alloys and semimetals, every crystal of over 24 atoms, and those with Pr, Nd or a noble gas. Eleven electron barriers with those metals, seven of them Cr's, were then 0.77 eV off, or 0.43 without Cr on BN, which was 2.2 eV too low. Three more were stopped unfinished.", "properties": {"electron barrier": {"bar": "missed, with an error in a change of substrate of 0.63 eV, against a bar of 0.40 and 1.31 for predicting no change", "least_change_taken_as_resolved": "0.65 eV"}, "hole barrier": {"bar": "missed, with an error in a change of substrate of 0.80 eV, against a bar of 0.40 and 1.71 for predicting no change", "least_change_taken_as_resolved": "0.8 eV"}}, "failed": {"a barrier's change between two metals on one substrate": "an error of 0.44 eV, against a bar of 0.40 and 0.38 for predicting no change", "work of separation": "an error in a change of 1.04 J/m², against a bar of 0.45 and 0.54 for predicting no change"}}, "known_limit": "Against measurements of liquid metals on crystals with a gap, this method's works of separation did worse than predicting no change. They are those of ideal, clean faces, and can be many times the measured ones, above all on diamond, SiC and nitrides. Our DFT code often warns that a k-mesh, which is shifted off Γ, lacks the crystal's symmetry. For 107 bulk crystals with that warning, the HSE06 gaps were within 0.1 eV of VASP's. Its effect on the slabs is untested.", "warnings": ["Nothing tests how far the two crystals would react in time, or whether this interface could be grown. Other faces, endings or oxygen contents can give very different values."], "substrate": {"formula": "CdS", "space_group": "F-43m", "lattice_lengths_A": [5.862, 5.862, 5.862], "face": "(110)", "cells_in_the_ending": 1, "outer_planes_before_relaxing": "CdS, CdS at 2.1 Å", "on_the_relaxed_bare_face": "each element's outermost atom lies at a depth of 0.0 Å for S and 0.7 Å for Cd", "hse06_gap_eV": 2.11, "r2scan_rvv10_gap_without_spin_orbit_coupling_eV": 1.5, "spin_orbit_coupling_included": true, "bare_ionisation_energy_eV": 6.69, "bare_electron_affinity_eV": 4.58}, "film": {"formula": "PdCu3", "space_group": "Pm-3m", "lattice_lengths_A": [3.665, 3.665, 3.665], "face": "(110)", "cells_in_the_ending": 1, "outer_planes_before_relaxing": "PdCu, Cu₂ at 1.3 Å, PdCu at 2.6 Å", "on_the_relaxed_bare_face": "each element's outermost atom lies at a depth of 0.0 Å for Pd and 0.1 Å for Cu", "note": "The lattice lengths are the unstrained crystal's, and the bare levels the strained film's.", "bare_work_function_eV": 4.36}, "fit": "4 cells of PdCu₃(110) on 3 of CdS(110), with [001] along [1-1-2], in 72.9 Å² and 146 atoms; the film is strained by −2.1% and −2.1% in the plane and +2.1% along its normal", "values": {"electron_barrier_eV": 0.47, "hole_barrier_eV": 1.64, "work_of_separation_J_per_m2": 1.53, "shortest_distance_across_A": 2.25, "interface_dipole_eV": -0.69}, "standard_errors": {}, "definitions": {"electron_barrier_eV": "The substrate's conduction edge less the Fermi level.", "hole_barrier_eV": "The Fermi level less the substrate's valence edge.", "work_of_separation_J_per_m2": "The energy to part the interface into two relaxed slabs, with the film still strained.", "shortest_distance_across_A": "The shortest distance between an atom of the substrate and one of the film.", "interface_dipole_eV": "How far joining raises the film's levels against the substrate's, from where a common vacuum level puts them."}, "search": ["the learned potential PET-MAD, with D3's dispersion, relaxed 32 placings of 2 pairs of endings, and has a work of separation of 1.64 J/m² for this one", "CdS ends, before relaxing and in one cell of its face, in CdS, CdS at 2.1 Å", "PdCu₃ ends, before relaxing and in one cell of its face, in PdCu, Cu₂ at 1.3 Å, PdCu at 2.6 Å"], "other_endings": ["in the same DFT with PdCu₃ ending in Cu₂, PdCu at 1.3 Å, Cu₂ at 2.6 Å, which ranks 0.17 J/m² behind: electron barrier 0.25 eV, hole barrier 1.86 eV, dipole −0.27 eV and work of separation 1.35 J/m², with a bare work function of 4.57 eV for PdCu₃ and Cu–S nearest across (its joined cell's furthest atom, of Cd, moved 1.06 Å; less sure, for charge in r²SCAN's own bands)"], "bonding": "shortest distance across 2.25 Å (Cu–S, the film's atom first); contacts within 1.17 times their covalent radii and 0.7 Å of both atoms' shortest: Cu–S 2.7 per nm² at 2.25–2.28 Å, Pd–S 5.5 per nm² at 2.39–2.48 Å, Cu–Cd 9.6 per nm² at 2.56–3.04 Å, Pd–Cd 5.5 per nm² at 2.65–2.90 Å", "structure": {"cell_A": [[4.145, 5.862, 0.0], [-8.29, 5.862, 0.0], [0.0, 0.0, 48.0]], "symbols": "Cd S Cd S Cd S Cd S Cd S Cd S Cd S Cd S Cd S Cd S Cd S Cd S Cd S Cd S Cd S Cd S Cd S Cd S Cd S Cd S Cd S Cd S Cd S Cd S Cd S Cd S Cd S Cd S Cd S Cd S Cd S Cd S Cd S Cu Cu Pd Cu Cu Cu Pd Cu Cu Cu Pd Cu Cu Cu Pd Cu Cu Cu Pd Cu Cu Cu Pd Cu Cu Cu Pd Cu Cu Cu Pd Cu Cu Cu Pd Cu Cu Cu Pd Cu Cu Cu Pd Cu Cu Cu Pd Cu Cu Cu Pd Cu Cu Cu Pd Cu Cu Cu Pd Cu Cu Cu Pd Cu Cu Cu Pd Cu Cu Cu Pd Cu Cu Cu Pd Cu Cu Cu Pd Cu", "substrate_atoms": 66, "positions_from_the_learned_potential_A": [[-4.14, 6.3, 7.47], [-2.06, 7.45, 6.82], [-2.07, 8.83, 8.92], [-4.14, 10.28, 9.08], [-4.14, 5.91, 11.15], [-2.07, 7.37, 11.06], [-2.07, 8.79, 13.16], [-4.15, 10.26, 13.16], [-4.15, 5.86, 15.23], [-2.07, 7.33, 15.23], [-2.07, 8.79, 17.31], [-4.15, 10.26, 17.31], [-4.15, 5.86, 19.38], [-2.07, 7.33, 19.38], [-2.07, 8.79, 21.45], [-4.15, 10.26, 21.45], [-4.17, 5.8, 23.56], [-2.1, 7.28, 23.5], [-2.04, 8.55, 25.67], [-3.98, 10.22, 25.44], [-5.01, 5.24, 27.9], [-1.75, 7.25, 27.83], [0.01, 0.44, 7.47], [-6.21, 7.45, 6.82], [2.08, 2.96, 8.92], [0.01, 4.42, 9.08], [0.0, 0.05, 11.15], [-6.21, 7.37, 11.06], [2.07, 2.93, 13.16], [0.0, 4.4, 13.16], [0.0, 0.0, 15.23], [-6.22, 7.33, 15.23], [2.07, 2.93, 17.31], [0.0, 4.4, 17.31], [0.0, 0.0, 19.38], [-6.22, 7.33, 19.38], [2.07, 2.93, 21.45], [0.0, 4.4, 21.45], [0.0, 0.07, 23.44], [-6.19, 7.33, 23.5], [2.13, 3.12, 25.39], [0.01, 4.44, 25.57], [-8.0, 5.95, 27.3], [-6.18, 7.71, 27.59], [0.01, 6.3, 7.47], [-2.06, 1.59, 6.82], [-2.07, 2.96, 8.92], [-4.14, 4.42, 9.08], [0.0, 5.91, 11.15], [-2.07, 1.51, 11.06], [-2.07, 2.93, 13.16], [-4.15, 4.4, 13.16], [0.0, 5.86, 15.23], [-2.07, 1.47, 15.23], [-2.07, 2.93, 17.31], [-4.15, 4.4, 17.31], [0.0, 5.86, 19.38], [-2.07, 1.47, 19.38], [-2.07, 2.93, 21.45], [-4.15, 4.4, 21.45], [0.01, 5.9, 23.49], [-2.07, 1.51, 23.56], [-2.09, 3.05, 25.6], [-4.23, 4.37, 25.65], [0.31, 5.5, 27.86], [-1.98, 1.42, 27.57], [-1.12, 2.38, 41.18], [-3.11, 3.79, 41.18], [-1.07, 8.95, 40.02], [1.0, 7.49, 40.0], [-3.15, 3.83, 38.66], [-1.07, 2.36, 38.66], [1.0, 7.49, 37.35], [-1.07, 8.95, 37.36], [-1.07, 2.36, 36.06], [-3.14, 3.82, 36.06], [-1.07, 8.95, 34.74], [1.0, 7.49, 34.74], [-3.15, 3.81, 33.46], [-1.07, 2.35, 33.46], [1.02, 7.5, 32.11], [-1.07, 8.96, 32.12], [-0.99, 2.33, 30.9], [-3.23, 3.88, 30.86], [-1.13, 8.88, 29.43], [1.13, 7.72, 29.52], [-5.26, 5.32, 41.18], [-7.25, 6.73, 41.18], [3.07, 6.02, 40.02], [-3.15, 10.42, 40.0], [-7.29, 6.76, 38.66], [-5.21, 5.29, 38.66], [-3.14, 10.42, 37.35], [3.07, 6.02, 37.36], [-5.22, 5.29, 36.06], [-7.29, 6.75, 36.06], [3.07, 6.02, 34.74], [-3.14, 10.42, 34.74], [-7.29, 6.76, 33.44], [-5.22, 5.29, 33.44], [-3.14, 10.44, 32.12], [3.06, 5.99, 32.14], [-5.19, 5.28, 30.74], [-7.29, 6.76, 30.79], [3.02, 6.0, 29.54], [-3.16, 10.39, 29.56], [0.96, 5.32, 41.18], [-1.04, 6.73, 41.18], [-3.15, 6.02, 40.02], [-1.07, 4.55, 40.0], [-1.08, 6.76, 38.66], [1.0, 5.29, 38.66], [-1.07, 4.56, 37.35], [-3.14, 6.02, 37.36], [1.0, 5.29, 36.06], [-1.07, 6.75, 36.06], [-3.14, 6.02, 34.74], [-1.07, 4.56, 34.74], [-1.06, 6.76, 33.44], [1.0, 5.29, 33.44], [-1.09, 4.54, 32.17], [-3.15, 6.03, 32.12], [0.94, 5.27, 30.78], [-1.03, 6.76, 30.87], [-3.02, 6.09, 29.46], [-1.18, 4.39, 29.64], [-3.19, 8.25, 41.18], [-5.18, 9.66, 41.18], [1.0, 3.09, 40.02], [-5.22, 7.49, 40.0], [-5.22, 9.69, 38.66], [-3.14, 8.22, 38.66], [-5.22, 7.49, 37.35], [1.0, 3.09, 37.36], [-3.14, 8.22, 36.06], [-5.22, 9.68, 36.06], [1.0, 3.09, 34.74], [-5.22, 7.49, 34.74], [-5.21, 9.67, 33.45], [-3.15, 8.23, 33.45], [-5.22, 7.47, 32.12], [1.02, 3.1, 32.1], [-3.13, 8.22, 30.87], [-5.23, 9.69, 30.83], [1.02, 3.12, 29.38], [-5.14, 7.54, 29.56]], "relaxed_positions_A": [[-4.14, 6.3, 7.47], [-2.06, 7.45, 6.82], [-2.07, 8.83, 8.92], [-4.14, 10.28, 9.08], [-4.14, 5.91, 11.15], [-2.07, 7.37, 11.06], [-2.07, 8.79, 13.16], [-4.15, 10.26, 13.16], [-4.15, 5.86, 15.23], [-2.07, 7.33, 15.23], [-2.07, 8.79, 17.31], [-4.15, 10.26, 17.31], [-4.15, 5.86, 19.38], [-2.07, 7.33, 19.38], [-2.07, 8.79, 21.45], [-4.15, 10.26, 21.45], [-4.17, 5.8, 23.56], [-2.1, 7.27, 23.48], [-2.02, 8.54, 25.65], [-3.97, 10.21, 25.41], [-4.96, 5.22, 27.92], [-1.74, 7.24, 27.8], [0.01, 0.44, 7.47], [-6.21, 7.45, 6.82], [2.08, 2.96, 8.92], [0.01, 4.42, 9.08], [0.0, 0.05, 11.15], [-6.21, 7.37, 11.06], [2.07, 2.93, 13.16], [0.0, 4.4, 13.16], [0.0, 0.0, 15.23], [-6.22, 7.33, 15.23], [2.07, 2.93, 17.31], [0.0, 4.4, 17.31], [0.0, 0.0, 19.38], [-6.22, 7.33, 19.38], [2.07, 2.93, 21.45], [0.0, 4.4, 21.45], [0.0, 0.08, 23.44], [-6.18, 7.33, 23.5], [2.15, 3.1, 25.42], [0.01, 4.41, 25.54], [-7.98, 5.88, 27.34], [-6.19, 7.69, 27.6], [0.01, 6.3, 7.47], [-2.06, 1.59, 6.82], [-2.07, 2.96, 8.92], [-4.14, 4.42, 9.08], [0.0, 5.91, 11.15], [-2.07, 1.51, 11.06], [-2.07, 2.93, 13.16], [-4.15, 4.4, 13.16], [0.0, 5.86, 15.23], [-2.07, 1.47, 15.23], [-2.07, 2.93, 17.31], [-4.15, 4.4, 17.31], [0.0, 5.86, 19.38], [-2.07, 1.47, 19.38], [-2.07, 2.93, 21.45], [-4.15, 4.4, 21.45], [0.02, 5.89, 23.5], [-2.07, 1.51, 23.56], [-2.08, 3.01, 25.64], [-4.21, 4.36, 25.64], [0.28, 5.46, 27.85], [-1.99, 1.35, 27.58], [-1.12, 2.39, 41.23], [-3.11, 3.8, 41.23], [-1.08, 8.96, 40.07], [1.0, 7.5, 40.05], [-3.15, 3.84, 38.71], [-1.07, 2.37, 38.71], [1.0, 7.5, 37.41], [-1.07, 8.96, 37.41], [-1.07, 2.37, 36.11], [-3.15, 3.83, 36.11], [-1.07, 8.96, 34.79], [1.0, 7.5, 34.79], [-3.16, 3.83, 33.49], [-1.07, 2.36, 33.5], [1.02, 7.51, 32.15], [-1.07, 8.98, 32.15], [-1.0, 2.34, 30.92], [-3.23, 3.88, 30.86], [-1.15, 8.86, 29.45], [1.11, 7.69, 29.54], [-5.26, 5.33, 41.23], [-7.26, 6.74, 41.23], [3.07, 6.03, 40.07], [-3.15, 10.43, 40.05], [-7.3, 6.77, 38.71], [-5.22, 5.3, 38.71], [-3.15, 10.43, 37.41], [3.07, 6.03, 37.41], [-5.22, 5.3, 36.11], [-7.29, 6.76, 36.11], [3.07, 6.03, 34.79], [-3.15, 10.43, 34.79], [-7.29, 6.77, 33.48], [-5.22, 5.3, 33.48], [-3.14, 10.45, 32.17], [3.06, 6.01, 32.17], [-5.19, 5.29, 30.76], [-7.28, 6.77, 30.82], [3.03, 6.0, 29.57], [-3.16, 10.39, 29.6], [0.95, 5.33, 41.23], [-1.04, 6.74, 41.23], [-3.15, 6.03, 40.07], [-1.08, 4.57, 40.05], [-1.08, 6.77, 38.71], [1.0, 5.3, 38.71], [-1.07, 4.57, 37.41], [-3.15, 6.03, 37.41], [1.0, 5.3, 36.11], [-1.07, 6.76, 36.11], [-3.15, 6.03, 34.79], [-1.07, 4.57, 34.79], [-1.07, 6.77, 33.48], [1.0, 5.3, 33.48], [-1.1, 4.56, 32.21], [-3.16, 6.03, 32.15], [0.95, 5.28, 30.81], [-1.03, 6.77, 30.91], [-3.0, 6.11, 29.49], [-1.16, 4.4, 29.69], [-3.19, 8.26, 41.23], [-5.18, 9.67, 41.23], [1.0, 3.1, 40.07], [-5.22, 7.5, 40.05], [-5.22, 9.7, 38.71], [-3.14, 8.23, 38.71], [-5.22, 7.5, 37.41], [1.0, 3.1, 37.41], [-3.15, 8.23, 36.11], [-5.22, 9.7, 36.11], [1.0, 3.1, 34.79], [-5.22, 7.5, 34.79], [-5.21, 9.69, 33.49], [-3.15, 8.23, 33.48], [-5.23, 7.48, 32.16], [1.01, 3.11, 32.14], [-3.14, 8.23, 30.92], [-5.24, 9.7, 30.86], [1.01, 3.12, 29.4], [-5.14, 7.56, 29.58]], "largest_force_eV_per_A": 0.016}, "run_times": ["structure search with the learned potential PET-MAD and D3 (146 atoms): 298 s on 16 vCPUs (AMD EPYC).", "r²SCAN+rVV10 potentials and edges of a bulk crystal in our DFT code (2 atoms): 13 s on 16 vCPUs (Intel Xeon).", "HSE06 band edges of a bulk crystal in our DFT code (2 atoms): 7 s on 16 vCPUs (Intel Xeon).", "r²SCAN+rVV10 relaxation of a slab in our DFT code, 5 runs (66 to 146 atoms): 29 to 509 s each on 16 vCPUs (AMD EPYC).", "r²SCAN+rVV10 single point of a slab in our DFT code, 2 runs (146 atoms): 297 to 467 s each on 60 vCPUs (AMD EPYC, Intel Xeon).", "r²SCAN+rVV10 single point of a slab in our DFT code, 3 runs (66 to 80 atoms): 104 to 345 s each on 16 vCPUs (AMD EPYC, Intel Xeon)."]}